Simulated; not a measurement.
{"property": "how strain changes a point defect's energies", "host": "wurtzite GaN", "formula": "GaN", "defect": "Cd on a site of Ga paired with P on a site of N", "symbol": "Cd_Ga–P_N", "method": "Plane-wave PAW DFT, in a supercell of 300 sites with one k-point at Γ, Gaussian smearing of 0.01 eV and no symmetry, at 0 K and without vibrations, dispersion or spin–orbit coupling. Each charge starts from its own lowest site, structure and spin, which a search of many sites, rebonded shapes and random moves had found in r²SCAN and HSE06, without strain and with an older build. HSE06 relaxed the atoms to 0.005 eV/Å without strain, and to 0.01 at each strain of the series. DD-r²SCAN and r²SCAN each moved the atoms again, without strain. Each method has its own lattice and elastic constants, and its cutoff's middle is 510 eV in HSE06, 570 eV in DD-r²SCAN and 570 eV in r²SCAN. DD-r²SCAN is a dielectric-dependent global hybrid on r²SCAN, whose 18.4% of exact exchange is the inverse of r²SCAN's optical permittivity. G₀W₀ gives only the slope of the host's gap, on r²SCAN's orbitals and lattice and among 6×6×2 k-points, and warned that its gap or screening isn't converged. Each relaxed cell was searched for lower electronic states, with an open shell's net spin held. A strained one starts from the unstrained structure and magnetic order, so another form may come lower under strain. Dipoles come from the stress less the perfect supercell's, averaged over the defect's own symmetry. Charged formation energies have Kumagai and Oba's correction, with r²SCAN's static permittivity and its slope in the strain. Their dipoles take the band edge's own slope, in place of the program's estimated offset.", "known_error": "Against measurements, and as a share of their mean size, HSE06 missed the volumes of 12 dopants in Si, Ge, GaAs and diamond by 20% on average, the pressure shifts of 16 levels in Si, Ge, GaAs and InP by 19%, and the traceless dipoles of 6 defects in Si and diamond by 26%, with every clear sign right. Most of those levels' shifts are largely the band's own. No other host was checked, and so no oxide or nitride.", "definitions": "Strain and stress are positive in tension. The conventional cell's a lies along x and its b in the plane of x and y, and tensors are listed as xx, yy, zz, yz, xz and xy. The elastic dipole is minus the formation energy's slope in the strain, with the atoms' chemical potentials fixed. The relaxation volume is that energy's slope in the pressure, where 1 Å³ is 6.24 meV/GPa. It's the crystal's change of volume at a fixed number of sites. An atom's listed neighbours are only its nearest, and may leave out bonds that are over about a tenth longer. A charged defect's values depend on where its electrons go, and have the Fermi level tied to the valence band's top unless they name the conduction band. Where a strain splits either edge, dipoles and slopes take its mean, while the series takes the highest valence state and the lowest conduction one. Under biaxial strain the crystal is a film on the named plane with a free face, and under uniaxial stress a bar along the named direction with free sides, both by linear elasticity. Slopes are for the printed orientation under each equivalent plane or direction. The series takes at each sign the one that lowers the energy most, as if the defect could turn. Each charge is oriented and turned by itself, so the difference of two charges' printed slopes needn't be a level's. The values hold only for the printed form and its copies under the host's symmetry. Any form on an unlike site or along an unlike bond (basal instead of along c, or the reverse) wasn't strained, though it can lie close in energy and have slopes of the other sign.", "notes": ["At the charge -1: In the search this pair lay above its separated parts at every Fermi level, so it isn't bound, and would last only while they can't move.", "By the search it can also take the charge +4 and +5, at which it wasn't strained."], "host_crystal": {"space_group": "P6_3mc", "a_b_c_Å": {"HSE06": [3.185, 3.185, 5.178], "DD-r²SCAN": [3.171, 3.171, 5.157], "r²SCAN": [3.184, 3.184, 5.184]}, "volume_per_atom_Å3": {"HSE06": 11.37, "DD-r²SCAN": 11.23, "r²SCAN": 11.38}, "bulk_modulus_GPa": {"HSE06": 199, "DD-r²SCAN": 209, "r²SCAN": 196}, "elastic_constants_in_HSE06_GPa": {"C11": 368, "C12": 134, "C13": 96, "C33": 402, "C44": 101, "C66": 117}, "band_gap_eV": {"HSE06": 3.22, "DD-r²SCAN": 3.81, "r²SCAN": 2.37}, "gap_under_pressure_meV_per_GPa": {"HSE06": 38.6, "DD-r²SCAN": 37.6, "r²SCAN": 35.7, "G₀W₀": 46.2}, "dipole_to_add_per_unit_charge_for_the_conduction_band_in_HSE06_eV": [5.9, 5.9, 11.2, 0.0, 0.0, 0.0]}, "states": [{"charge": 0, "net_spin_μB": 1, "structure_in_HSE06": {"point_group_within_0.04_Å": "m", "in_words": "One Cd has 3 N at 2.13 Å and 1 P at 2.41 Å, and lies 0.38 Å from a site of Ga, which in the perfect crystal has 4 neighbours at a mean 1.95 Å. One P has 3 Ga at 2.22 to 2.23 Å and 1 Cd at 2.41 Å, and lies on a site of N, which in the perfect crystal has 4 neighbours at a mean 1.95 Å. The host's other largest moves are Ga by 0.33 Å. The largest moments, in μB, are 0.41 on P and 0.12 on Cd.", "nearest_atoms_Å": ["Cd -0.98 0.57 0.41", "P 0.98 -0.57 -0.41", "N -0.67 0.39 2.51", "N -2.48 -0.66 -0.46", "N -0.67 2.48 -0.46", "Ga 0.88 -2.63 0.40", "Ga 2.72 0.55 0.40", "Ga 0.89 -0.51 -2.63"]}, "Bader_charges_and_volumes_in_HSE06": "Cd +0.91 e and 15.0 Å³; P -0.85 e and 20.5 Å³; the perfect host's Ga +1.69 e and 9.1 Å³; the perfect host's N -1.69 e and 13.7 Å³", "elastic_dipole_eV": {"HSE06": [22.6, 26.8, 29.2, -1.4, 2.4, 3.7], "DD-r²SCAN": [23.5, 27.9, 30.4, -1.5, 2.5, 3.8], "r²SCAN": [22.2, 26.5, 29.0, -1.3, 2.3, 3.7]}, "relaxation_volume_Å3": {"HSE06": 21.1, "DD-r²SCAN": 20.9, "r²SCAN": 21.1}, "slopes_of_the_formation_energy": {"meV_per_%_of_biaxial_strain": {"(0 0 1)": {"HSE06": -353, "DD-r²SCAN": -366, "r²SCAN": -350}}, "meV_per_%_of_strain_under_uniaxial_stress": {"[1 0 0], [0 1 0]": {"HSE06": -92, "DD-r²SCAN": -94, "r²SCAN": -90}, "[1 1 0]": {"HSE06": -176, "DD-r²SCAN": -182, "r²SCAN": -174}}}}, {"charge": -1, "net_spin_μB": 0, "structure_in_HSE06": {"point_group_within_0.1_Å": "3m", "in_words": "One Cd has 3 N at 2.17 Å and 1 P at 2.35 Å, and lies 0.34 Å from a site of Ga, which in the perfect crystal has 4 neighbours at a mean 1.95 Å. One P has 3 Ga at 2.18 Å and 1 Cd at 2.35 Å, and lies on a site of N, which in the perfect crystal has 4 neighbours at a mean 1.95 Å. The host's other largest moves are N by 0.32 Å, N by 0.32 Å and N by 0.32 Å.", "nearest_atoms_Å": ["Cd 0.00 0.00 -1.17", "P 0.00 0.00 1.17", "N 1.84 -1.06 -1.60", "N 0.00 2.12 -1.60", "N -1.84 -1.06 -1.60", "Ga 1.80 -1.04 1.84", "Ga 0.00 2.08 1.84", "Ga -1.80 -1.04 1.84"]}, "Bader_charges_and_volumes_in_HSE06": "Cd +0.89 e and 15.0 Å³; P -1.10 e and 20.7 Å³", "elastic_dipole_eV": {"HSE06": [28.3, 28.3, 27.0, 0.0, 0.0, 0.0], "DD-r²SCAN": [29.4, 29.4, 28.0, 0.0, 0.0, 0.0], "r²SCAN": [27.7, 27.7, 26.5, 0.0, 0.0, 0.0]}, "relaxation_volume_Å3": {"HSE06": 22.4, "DD-r²SCAN": 22.2, "r²SCAN": 22.3}, "relaxation_volume_with_the_Fermi_level_at_the_conduction_band_Å3": {"HSE06": 16.2, "DD-r²SCAN": 16.1, "r²SCAN": 16.6}, "slopes_of_the_formation_energy": {"meV_per_%_of_biaxial_strain": {"(0 0 1)": {"HSE06": -436, "DD-r²SCAN": -452, "r²SCAN": -429}}, "meV_per_%_of_strain_under_uniaxial_stress": {"[1 0 0], [1 1 0], [0 1 0]": {"HSE06": -148, "DD-r²SCAN": -152, "r²SCAN": -145}}}}], "levels": [{"transition": "(0/-1)", "notes": ["These charges' lowest forms are different centres, on unlike sites, along unlike axes or with their parts exchanged. So this level and its shifts hold only if the defect can move from one to the other."], "above_the_valence_band_eV": {"HSE06": 1.34, "DD-r²SCAN": 1.58, "r²SCAN": 0.95}, "growth_of_its_distance_from_the_valence_band_meV_per_GPa": {"HSE06": 8, "DD-r²SCAN": 8, "r²SCAN": 7}, "growth_of_its_distance_from_the_conduction_band_meV_per_GPa": {"HSE06": 30, "DD-r²SCAN": 30, "r²SCAN": 29}}], "agreement_of_the_methods": "Each of the defect's volumes and slopes has 3 methods. Of the 10 that aren't close to zero, they agree on every sign, and their range is a median 4% of the largest size. They agree on the order of the charges' volumes.", "series_in_HSE06": {"hydrostatic_pressure": {"volume_change_%": [-1.5, 0.0, 1.5], "pressure_GPa": [3.09, 0.0, -2.88], "band_gap_eV": [3.341, 3.225, 3.11], "charge_0": {"change_in_formation_energy_meV": [398, 0, -388], "mean_distance_from_Cd_to_its_3_nearest_N_Å": [2.118, 2.128, 2.138], "mean_distance_from_P_to_its_3_nearest_Ga_Å": [2.212, 2.221, 2.231]}, "charge_-1": {"change_in_formation_energy_meV": [423, 0, -413], "mean_distance_from_Cd_to_its_3_nearest_N_Å": [2.159, 2.169, 2.179], "mean_distance_from_P_to_its_3_nearest_Ga_Å": [2.174, 2.183, 2.192]}, "(0/-1)_between_different_centres_above_the_valence_band_eV": [1.368, 1.344, 1.319]}, "biaxial_strain_on_(0 0 1)": {"strain_%": [-2.0, -1.0, 0.0, 1.0, 2.0], "stress_GPa": [-9.77, -4.71, 0.0, 4.37, 8.4], "volume_change_per_unit_strain": 1.52, "band_gap_eV": [3.321, 3.282, 3.225, 3.094, 2.944], "rise_of_the_valence_top_beyond_its_mean_slope_meV": [15, 4, 0, 62, 137], "charge_0": {"change_in_formation_energy_meV": [692, 350, 0, -356, -717], "mean_distance_from_Cd_to_its_3_nearest_N_Å": [2.111, 2.119, 2.128, 2.138, 2.148], "mean_distance_from_P_to_its_3_nearest_Ga_Å": [2.204, 2.212, 2.221, 2.231, 2.24]}, "charge_-1": {"change_in_formation_energy_meV": [868, 435, 0, -495, -997], "mean_distance_from_Cd_to_its_3_nearest_N_Å": [2.139, 2.154, 2.169, 2.186, 2.203], "mean_distance_from_P_to_its_3_nearest_Ga_Å": [2.16, 2.171, 2.183, 2.195, 2.208]}, "(0/-1)_between_different_centres_above_the_valence_band_eV": [1.52, 1.429, 1.344, 1.205, 1.064]}, "uniaxial_stress_along_[1 0 0]_unless_another_is_named": {"strain_%": [-1.0, 0.0, 1.0], "stress_GPa": [-3.15, 0.0, 3.02], "volume_change_per_unit_strain": 0.52, "band_gap_eV": [3.206, 3.225, 3.166], "rise_of_the_valence_top_beyond_its_mean_slope_meV": [39, 0, 36], "charge_0": {"direction": ["[1 0 0]", null, "[1 1 0]"], "change_in_formation_energy_meV": [85, 0, -177], "mean_distance_from_Cd_to_its_3_nearest_N_Å": [2.126, 2.128, 2.133], "mean_distance_from_P_to_its_3_nearest_Ga_Å": [2.219, 2.221, 2.226]}, "charge_-1": {"change_in_formation_energy_meV": [108, 0, -186], "mean_distance_from_Cd_to_its_3_nearest_N_Å": [2.164, 2.169, 2.175], "mean_distance_from_P_to_its_3_nearest_Ga_Å": [2.179, 2.183, 2.187]}, "(0/-1)_between_different_centres_above_the_valence_band_eV": [1.366, 1.344, 1.336]}}, "run_times": ["HSE06 relaxation and search for lower states of the perfect supercell, in the DFT code (300 atoms): 44 s on one H100.", "HSE06 relaxation and search for lower states, in the DFT code, 2 runs (300 atoms): 55 to 60 s each on one H100.", "HSE06 relaxations and searches for lower states under strain of the perfect supercell, in the DFT code, 4 runs (300 atoms): 83 to 145 s each on one H200.", "HSE06 relaxations and searches for lower states under strain, in the DFT code, 2 runs (300 atoms): 331 to 337 s each on one H100.", "DD-r²SCAN relaxation and search for lower states of the perfect supercell, in the DFT code (300 atoms): 58 s on one H200.", "DD-r²SCAN relaxation and search for lower states, in the DFT code, 2 runs (300 atoms): 69 s each on one H100.", "r²SCAN relaxation and search for lower states of the perfect supercell, in the DFT code (300 atoms): 103 s on 32 vCPUs (AMD EPYC).", "r²SCAN relaxation and search for lower states, in the DFT code, 2 runs (300 atoms): 151 to 226 s each on 32 vCPUs (AMD EPYC 9755, Intel Xeon 6975P-C)."]}